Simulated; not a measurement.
{"material": "Im-3m Fe(100) on I4/mcm SrS₂(112)", "family": "metals on semiconductors and insulators", "design": {"substrate": "SrS2", "film": "Fe", "fit": 1}, "method": "One abrupt interface between two stoichiometric slabs in vacuum, at 0 K, with the film strained to the substrate. Indices are on the axes of each space group's standard setting. Each crystal was relaxed beforehand in r²SCAN+rVV10 in VASP. The learned potential PET-MAD ranked its faces and endings, and with D3 chose the arrangement, and but for magnetic metals and some other magnets set the film's thinning and inner displacements and each slab's far face, which DFT holds as they are. r²SCAN+rVV10 in our DFT code (PAW, 480 eV, dipole correction) relaxed up to 6 Å on each side of the interface, and the same atoms of each slab alone, for up to three pairs of endings. The values are those of the pair with the highest work of separation less the cost of its two cuts, which is the potential's less what the bare slabs gain in DFT. Band edges are those of the unstrained bulk crystals in HSE06, plus any spin–orbit shift from r²SCAN in VASP, lined up by the atoms' potentials in each slab's middle, and followed to the interface along any field there.", "check_against_measurements": {"summary": "The barriers were compared with published measurements on 249 pairs, whatever face was measured and with a pair's two barriers related by its measured gap, and were 0.45 eV off for electrons and 0.53 for holes (root mean square), with the largest misses on wide gaps. Their differences between two substrates under one metal beat predicting none, though for electrons only narrowly without the gaps of over 5 eV, but those between two metals on one substrate didn't: they were 0.44 eV off against 0.38, though 70% of those measured at 0.2 eV or more had the right sign. The works were compared with those of 62 pairs, mostly from liquid drops on ceramics or glass and then raised by 28% (the median by which the solid metals' calculated surface energies exceed their liquids' measured surface tensions), and were 0.76 J/m² too high on average, most of all on nitrides, SiC and diamond, and their differences were worse than predicting none (1.04 against 0.54 J/m²). The dipole is unchecked. Where two metals' barriers were calculated to differ by 0.65 eV or more, the measured difference was typically a third of that, so a ranking of metals is the calculation's, and may not hold in real contacts. The 25 electron barriers that were calculated at 0.6 eV or less, with 1.5 eV or more for holes, were 0.5 eV too low on average. About a fifth of the library was added after this comparison: most of its magnets, ordered alloys and semimetals, every crystal of over 24 atoms, and those with Pr, Nd or a noble gas. Eleven electron barriers with those metals, seven of them Cr's, were then 0.77 eV off, or 0.43 without Cr on BN, which was 2.2 eV too low. Three more were stopped unfinished.", "properties": {"electron barrier": {"bar": "missed, with an error in a change of substrate of 0.63 eV, against a bar of 0.40 and 1.31 for predicting no change", "least_change_taken_as_resolved": "0.65 eV"}, "hole barrier": {"bar": "missed, with an error in a change of substrate of 0.80 eV, against a bar of 0.40 and 1.71 for predicting no change", "least_change_taken_as_resolved": "0.8 eV"}}, "failed": {"a barrier's change between two metals on one substrate": "an error of 0.44 eV, against a bar of 0.40 and 0.38 for predicting no change", "work of separation": "an error in a change of 1.04 J/m², against a bar of 0.45 and 0.54 for predicting no change"}}, "known_limit": "Against measurements of liquid metals on crystals with a gap, this method's works of separation did worse than predicting no change. They are those of ideal, clean faces, and can be many times the measured ones, above all on diamond, SiC and nitrides. Our DFT code often warns that a k-mesh, which is shifted off Γ, lacks the crystal's symmetry. For 107 bulk crystals with that warning, the HSE06 gaps were within 0.1 eV of VASP's. Its effect on the slabs is untested.", "warnings": ["Nothing tests how far the two crystals would react in time, or whether this interface could be grown. Other faces, endings or oxygen contents can give very different values."], "caution": "Some of these results are doubtful; see the notes after them.", "substrate": {"formula": "SrS2", "space_group": "I4/mcm", "lattice_lengths_A": [6.103, 6.103, 7.635], "face": "(112)", "cells_in_the_ending": 1, "outer_planes_before_relaxing": "S, Sr₂S₂ at 0.7 Å, S at 1.4 Å, S at 2.9 Å", "on_the_relaxed_bare_face": "each element's outermost atom lies at a depth of 0.0 Å for S and 0.8 Å for Sr", "hse06_gap_eV": 2.38, "r2scan_rvv10_gap_without_spin_orbit_coupling_eV": 1.68, "spin_orbit_coupling_included": true, "bare_ionisation_energy_eV": 4.36, "bare_electron_affinity_eV": 1.98}, "film": {"formula": "Fe", "space_group": "Im-3m", "lattice_lengths_A": [2.855, 2.855, 2.855], "face": "(100)", "cells_in_the_ending": 1, "outer_planes_before_relaxing": "Fe, Fe at 1.4 Å, Fe at 2.9 Å", "note": "The lattice lengths are the unstrained crystal's, and the bare levels the strained film's.", "bare_work_function_eV": 3.83}, "fit": "6 cells of Fe(100) on 1 of SrS₂(112), with [001] along [11-1], in 49.7 Å² and 96 atoms; the film is strained by +0.9% and +0.8% in the plane and −0.9% along its normal", "values": {"electron_barrier_eV": 0.89, "hole_barrier_eV": 1.49, "work_of_separation_J_per_m2": 2.38, "shortest_distance_across_A": 2.29, "interface_dipole_eV": 0.96}, "standard_errors": {}, "definitions": {"electron_barrier_eV": "The substrate's conduction edge less the Fermi level.", "hole_barrier_eV": "The Fermi level less the substrate's valence edge.", "work_of_separation_J_per_m2": "The energy to part the interface into two relaxed slabs, with the film still strained.", "shortest_distance_across_A": "The shortest distance between an atom of the substrate and one of the film.", "interface_dipole_eV": "How far joining raises the film's levels against the substrate's, from where a common vacuum level puts them."}, "search": ["the learned potential PET-MAD, with D3's dispersion, relaxed 32 placings, and has a work of separation of 3.83 J/m² for this one", "SrS₂ ends, before relaxing and in one cell of its face, in S, Sr₂S₂ at 0.7 Å, S at 1.4 Å, S at 2.9 Å", "the potential has no spin, and was given Cr in place of Fe", "in the search, ferromagnetic Fe kept its bulk's structure throughout"], "other_endings": [], "bonding": "shortest distance across 2.29 Å (Fe–S, the film's atom first); contacts within 1.17 times their covalent radii and 0.7 Å of both atoms' shortest: Fe–S 30.2 per nm² at 2.29–2.66 Å", "structure": {"cell_A": [[5.762, 0.0, 0.0], [0.0, 8.631, 0.0], [0.0, 0.0, 46.08]], "symbols": "S Sr Sr S S S S Sr Sr S S S S Sr Sr S S S S Sr Sr S S S S Sr Sr S S S S Sr Sr S S S S Sr Sr S S S Fe Fe Fe Fe Fe Fe Fe Fe Fe Fe Fe Fe Fe Fe Fe Fe Fe Fe Fe Fe Fe Fe Fe Fe Fe Fe Fe Fe Fe Fe Fe Fe Fe Fe Fe Fe Fe Fe Fe Fe Fe Fe Fe Fe Fe Fe Fe Fe Fe Fe Fe Fe Fe Fe", "substrate_atoms": 42, "positions_from_the_learned_potential_A": [[4.64, 6.47, 6.91], [0.78, 8.6, 7.73], [0.79, 4.35, 7.73], [3.7, 1.1, 7.63], [3.71, 3.22, 7.63], [3.04, 6.48, 8.27], [1.26, 2.16, 9.81], [3.38, 4.31, 10.49], [3.39, 0.01, 10.49], [0.51, 5.42, 10.51], [0.52, 7.53, 10.51], [5.45, 2.16, 11.22], [3.81, 6.47, 12.67], [0.14, 0.0, 13.36], [0.14, 4.32, 13.36], [3.02, 1.11, 13.36], [3.02, 3.21, 13.36], [2.23, 6.47, 14.06], [0.58, 2.16, 15.53], [2.67, 4.32, 16.22], [2.67, 0.0, 16.22], [5.55, 5.42, 16.22], [5.55, 7.52, 16.22], [4.76, 2.16, 16.92], [3.11, 6.47, 18.39], [5.2, 8.63, 19.08], [5.2, 4.32, 19.08], [2.32, 1.11, 19.08], [2.32, 3.21, 19.08], [1.53, 6.47, 19.78], [5.53, 2.15, 21.57], [2.02, 4.41, 21.87], [2.02, 8.52, 21.87], [4.94, 5.4, 21.94], [4.94, 7.52, 21.93], [3.91, 2.15, 22.96], [2.3, 6.47, 24.04], [4.35, 8.38, 24.82], [4.35, 4.55, 24.82], [1.04, 8.02, 26.73], [3.94, 2.15, 26.68], [1.04, 4.9, 26.73], [2.5, 6.46, 39.17], [3.94, 5.03, 37.76], [2.5, 6.46, 36.34], [3.94, 5.03, 34.93], [2.5, 6.46, 33.51], [3.94, 5.03, 32.1], [2.5, 6.46, 30.68], [3.94, 5.03, 29.27], [2.5, 6.46, 27.86], [2.5, 3.59, 39.17], [3.94, 2.15, 37.76], [2.5, 3.59, 36.34], [3.94, 2.15, 34.93], [2.5, 3.59, 33.51], [3.94, 2.15, 32.1], [2.5, 3.59, 30.68], [3.94, 2.15, 29.27], [2.5, 3.59, 27.86], [2.5, 0.71, 39.17], [3.94, 7.9, 37.76], [2.5, 0.71, 36.34], [3.94, 7.9, 34.93], [2.5, 0.71, 33.51], [3.94, 7.9, 32.1], [2.5, 0.71, 30.68], [3.94, 7.9, 29.27], [2.5, 0.71, 27.86], [5.38, 6.46, 39.17], [1.06, 5.03, 37.76], [5.38, 6.46, 36.34], [1.06, 5.03, 34.93], [5.38, 6.46, 33.51], [1.06, 5.03, 32.1], [5.38, 6.46, 30.68], [1.06, 5.03, 29.27], [5.38, 6.46, 27.86], [5.38, 3.59, 39.17], [1.06, 2.15, 37.76], [5.38, 3.59, 36.34], [1.06, 2.15, 34.93], [5.38, 3.59, 33.51], [1.06, 2.15, 32.1], [5.38, 3.59, 30.68], [1.06, 2.15, 29.27], [5.38, 3.59, 27.86], [5.38, 0.71, 39.17], [1.06, 7.9, 37.76], [5.38, 0.71, 36.34], [1.06, 7.9, 34.93], [5.38, 0.71, 33.51], [1.06, 7.9, 32.1], [5.38, 0.71, 30.68], [1.06, 7.9, 29.27], [5.38, 0.71, 27.86]], "relaxed_positions_A": [[4.64, 6.47, 6.91], [0.78, 8.6, 7.73], [0.79, 4.35, 7.73], [3.7, 1.1, 7.63], [3.71, 3.22, 7.63], [3.04, 6.48, 8.27], [1.26, 2.16, 9.81], [3.38, 4.31, 10.49], [3.39, 0.01, 10.49], [0.51, 5.42, 10.51], [0.52, 7.53, 10.51], [5.45, 2.16, 11.22], [3.81, 6.47, 12.67], [0.14, 0.0, 13.36], [0.14, 4.32, 13.36], [3.02, 1.11, 13.36], [3.02, 3.21, 13.36], [2.23, 6.47, 14.06], [0.58, 2.16, 15.53], [2.67, 4.32, 16.22], [2.67, 0.0, 16.22], [5.55, 5.42, 16.22], [5.55, 7.52, 16.22], [4.76, 2.16, 16.92], [3.11, 6.47, 18.39], [5.2, 8.63, 19.08], [5.2, 4.32, 19.08], [2.32, 1.11, 19.08], [2.32, 3.21, 19.08], [1.53, 6.47, 19.78], [5.53, 2.16, 21.46], [2.01, 4.4, 21.91], [2.01, 8.54, 21.91], [4.93, 5.41, 21.91], [4.93, 7.53, 21.9], [3.92, 2.16, 22.97], [2.31, 6.47, 23.99], [4.33, 8.41, 24.86], [4.32, 4.53, 24.86], [0.94, 8.11, 26.7], [3.84, 2.15, 26.68], [0.94, 4.83, 26.7], [2.43, 6.47, 39.2], [3.87, 5.03, 37.79], [2.43, 6.47, 36.37], [3.87, 5.03, 34.96], [2.43, 6.47, 33.54], [3.87, 5.04, 32.13], [2.41, 6.47, 30.69], [3.86, 5.06, 29.26], [2.57, 6.47, 27.68], [2.43, 3.59, 39.2], [3.87, 2.15, 37.79], [2.43, 3.59, 36.37], [3.87, 2.15, 34.96], [2.43, 3.59, 33.54], [3.87, 2.15, 32.14], [2.43, 3.61, 30.72], [3.85, 2.15, 29.34], [2.41, 3.57, 27.93], [2.43, 0.71, 39.2], [3.87, 7.9, 37.79], [2.43, 0.71, 36.37], [3.87, 7.9, 34.96], [2.43, 0.71, 33.54], [3.87, 7.9, 32.13], [2.43, 0.69, 30.72], [3.86, 7.87, 29.26], [2.41, 0.73, 27.93], [5.31, 6.47, 39.2], [0.99, 5.03, 37.79], [5.31, 6.47, 36.37], [0.99, 5.03, 34.96], [5.31, 6.47, 33.54], [0.99, 5.04, 32.14], [5.32, 6.47, 30.69], [0.99, 5.04, 29.28], [5.21, 6.47, 27.78], [5.31, 3.59, 39.2], [0.99, 2.15, 37.79], [5.31, 3.59, 36.37], [0.99, 2.15, 34.96], [5.31, 3.59, 33.54], [0.99, 2.15, 32.14], [5.3, 3.6, 30.72], [0.99, 2.15, 29.34], [5.29, 3.55, 27.98], [5.31, 0.71, 39.2], [0.99, 7.9, 37.79], [5.31, 0.71, 36.37], [0.99, 7.9, 34.96], [5.31, 0.71, 33.54], [0.99, 7.89, 32.14], [5.3, 0.7, 30.72], [0.99, 7.9, 29.28], [5.29, 0.75, 27.98]], "largest_force_eV_per_A": 0.076}, "notes_on_the_results": {"warnings": ["The joined cell has rearranged, moving an atom of S in SrS₂ by 3.1 Å, and another search could end elsewhere.", "The crystals have begun to react or mix, and the values include that. These atoms have lost at least half of their shortest bonds to their own crystal, and are bonded to the other: 3 S of SrS₂ (from S to Fe)."]}, "run_times": ["structure search with the learned potential PET-MAD and D3 (96 atoms): 209 s on 16 vCPUs (AMD EPYC).", "r²SCAN+rVV10 potentials and edges of a bulk crystal in our DFT code (6 atoms): 5 s on 16 vCPUs (AMD EPYC).", "HSE06 band edges of a bulk crystal in our DFT code (6 atoms): 10 s on 16 vCPUs (AMD EPYC).", "r²SCAN+rVV10 relaxation of a slab in our DFT code, 3 runs (42 to 96 atoms): 85 to 1,978 s each on 16 vCPUs (Intel Xeon).", "r²SCAN+rVV10 single point of a slab in our DFT code (96 atoms): 458 s on 60 vCPUs (Intel Xeon).", "r²SCAN+rVV10 single point of a slab in our DFT code, 2 runs (42 to 54 atoms): 55 to 59 s each on 16 vCPUs (Intel Xeon).", "r²SCAN+rVV10 single point of a slab in our DFT code, with no result as it stopped with an error, 2 runs: 651 to 712 s each on 16 vCPUs (Intel Xeon)."]}